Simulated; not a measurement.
{"series": "Adsorption of SiMe3(NMe2) on fluorinated SiO₂", "what_changes": "its form and face", "about": "These values are gathered from the members' own records, and the series may have further members that aren't given here. A pair of members is compared in the methods that have both. The methods disagree on it if two put it in opposite orders, each by more than any stated margin, and it's otherwise too close to tell if one is within that margin. Signs are counted likewise. A percentage is null where the mean size is within the margin. Agreement between methods doesn't show that they're right.", "quantities": [{"quantity": "adsorption energy, in eV", "methods_and_checks": ["Plane-wave PAW DFT, with one adsorbate in a periodic slab's cell. A learned potential proposed the poses, r²SCAN+rVV10 relaxed the best, and the other functionals took its lowest structure, which they relaxed again on metals and left as it was elsewhere, so another form may be lower in them. Each value is for the lowest structure found in which the adsorbate stays whole, counted from the clean slab and the free adsorbate, and is negative for binding. A member that reacted in every start, or in effect in its lowest structure, is missing. Reactions weren't searched for and no barrier was calculated, so a member with no remark on a lower product may be only metastable too. Members can also differ in their cell, as each one's coverage shows, and unlike surfaces in their slab's thickness and in how fully they're ended."], "members": [{"member": "α-quartz SiO₂(0001) with 9.7 F per nm²", "note": "0.7 per nm²; N bonded to the surface's Si at 2.05 Å; its class is unchecked against measurements", "r²SCAN+rVV10": -0.51, "rev-vdW-DF2": -0.3, "RPBE-D3": -0.1, "HSE06-D3": -0.34, "ωB97M-V": -0.55}, {"member": "α-cristobalite SiO₂(101) with 4.9 F per nm²", "note": "0.6 per nm²; N bonded to the surface's Si at 2.07 Å; its class is unchecked against measurements", "r²SCAN+rVV10": -0.58, "rev-vdW-DF2": -0.45, "RPBE-D3": -0.36, "HSE06-D3": -0.49, "ωB97M-V": -0.64}, {"member": "amorphous SiO₂ with 4.1 F per nm²", "note": "0.7 per nm²; no bond to the surface, reaching below the outermost atoms; counted from a metastable form of the clean slab; its class is unchecked against measurements", "r²SCAN+rVV10": -0.66, "rev-vdW-DF2": -0.58, "RPBE-D3": -0.61, "HSE06-D3": -0.75, "ωB97M-V": -0.72}], "agreement": {"margin": 0.05, "all methods": {"on_each_member's_sign": {"agree": 3, "disagree": 0}, "on_each_pair's_order": {"agree": 3, "disagree": 0}}, "rev-vdW-DF2 against r²SCAN+rVV10": {"on_each_member's_sign": {"agree": 3, "disagree": 0}, "on_each_pair's_order": {"agree": 3, "disagree": 0}, "mean_difference": 0.14, "mean_absolute_difference_as_percent_of_the_mean_size": 24.0, "mean_absolute_difference_in_changes_between_members_as_percent_of_their_mean_size": 86.7}, "RPBE-D3 against r²SCAN+rVV10": {"on_each_member's_sign": {"agree": 3, "disagree": 0}, "on_each_pair's_order": {"agree": 3, "disagree": 0}, "mean_difference": 0.227, "mean_absolute_difference_as_percent_of_the_mean_size": 38.9, "mean_absolute_difference_in_changes_between_members_as_percent_of_their_mean_size": 240.0}, "HSE06-D3 against r²SCAN+rVV10": {"on_each_member's_sign": {"agree": 3, "disagree": 0}, "on_each_pair's_order": {"agree": 3, "disagree": 0}, "mean_difference": 0.0567, "mean_absolute_difference_as_percent_of_the_mean_size": 20.0, "mean_absolute_difference_in_changes_between_members_as_percent_of_their_mean_size": 173.3}, "ωB97M-V against r²SCAN+rVV10": {"on_each_member's_sign": {"agree": 3, "disagree": 0}, "on_each_pair's_order": {"agree": 3, "disagree": 0}, "mean_difference": -0.0533, "mean_absolute_difference_as_percent_of_the_mean_size": 9.1, "mean_absolute_difference_in_changes_between_members_as_percent_of_their_mean_size": 13.3}}}]}